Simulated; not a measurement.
{"formula": "Ba4GeSi", "space_group": "R-3m", "property": "elastic stiffness", "method": {"name": "r²SCAN, from the stresses under strains of about 1% with the atoms relaxed, at 0 K", "program": "dft", "known_error": "In our tests of r²SCAN on semiconductors and insulators without moments, the bulk modulus was typically 6% from the measured one (167 crystals), and the shear modulus 4%, mostly too high (57). The strained cells have tetrahedra with Blöchl's correction."}, "notes": ["The constants are the independent ones, in Voigt's notation, with x along a and y in the plane of a and b.", "The first three moduli are a polycrystal's, as Hill's means of Reuss's and Voigt's bounds, and they give the sound speeds and the Debye temperature. The hydrostatic bulk modulus is a single crystal's, in the limit of zero pressure. The minimum conductivity is Cahill's estimate of what vibrations alone would carry in the same solid fully disordered, at high temperature, and isn't the crystal's.", "An elastically stable crystal can still have unstable vibrations."], "caution": "The crystal's structure or ground state is in some doubt; see the notes after the results.", "values": {"bulk_modulus_GPa": 22.3, "shear_modulus_GPa": 11.8, "young_modulus_GPa": 30.2, "poisson_ratio": 0.27, "elastically_stable": true, "elastic_constants_GPa": {"C11": 37.2, "C12": 12.7, "C13": 17.0, "C33": 32.9, "C44": 16.5, "C14": 6.0}, "density_g_per_cm3": 4.21, "hydrostatic_bulk_modulus_GPa": 22.3, "bulk_modulus_bounds_GPa": [22.3, 22.3], "shear_modulus_bounds_GPa": [10.6, 13.1], "universal_anisotropy_index": 1.2, "bulk_over_shear_modulus": 1.88, "young_moduli_along_x_y_z_GPa": [24.8, 24.8, 21.3], "linear_compressibilities_along_x_y_z_per_TPa": [14.9, 14.9, 14.9], "longitudinal_sound_speed_km_per_s": 3.01, "transverse_sound_speed_km_per_s": 1.68, "mean_sound_speed_km_per_s": 1.87, "debye_temperature_K": 159, "minimum_lattice_thermal_conductivity_W_per_m_K": 0.29}, "structure": {"cell": {"a": 5.66, "c": 27.731}, "sites": [["Ba", "6c", 0, 0, 0.1253], ["Ba", "6c", 0, 0, 0.3753], ["Ge", "3a", 0, 0, 0], ["Si", "3b", 0, 0, 0.5]], "relaxed_in": "r²SCAN", "starting_structure": "a guess, made by putting other elements into another crystal's structure, and relaxing or resizing it with learned potentials"}, "ground_state": {"method": "r²SCAN", "program": "dft", "energy_above_hull_meV_per_atom": 34, "magnetic_order": "none"}, "notes_on_the_results": {"notes": ["The remaining notes are on the crystal's structure and ground state.", "In r²SCAN, a gap as narrow as this crystal's is often half the real one, or less."]}, "run_times": {"this_property": ["r²SCAN relaxation in a fixed cell for the elastic constants, 4 runs (6 atoms, 12×12×12 k-mesh, 3 steps): 30 to 47 s each on 16 vCPUs (Intel Xeon), summing to 2.8 min."]}}